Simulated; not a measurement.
{"formula": "Ca3Rh9Sn3Si2", "space_group": "P-62m", "property": "orbital make-up of the electronic states", "method": {"name": "r²SCAN, with Löwdin's projections of the states", "program": "our DFT code", "known_error": "In our tests on 61 crystals, our DFT code and VASP agreed within 0.05 eV on a centre and 1 point on a share nine times in ten, but another choice of orbitals often changes a share by 10 to 60% of itself, and typically moves a centre by 0.1 eV, or by 0.3 for an early metal's d and 0.7 for a metal's p."}, "notes": ["Our DFT code projects the states on free atoms' orbitals, made orthogonal by Löwdin's method, and our own script averages over energy, so counts and shares are approximate.", "A shell's centre is the mean energy of the middle 80% of its filled states, over all its element's atoms, and its marks are the means around their 10% and 90% points. Its count includes its share of the bonds, so a formally empty shell has one too.", "Energies are from the Fermi level, and states are counted down to −12 eV, or −17 for Sn 5s, Sn 5p and Si 3p. A shell may have gaps between its marks, so its centre is a mean and needn't be a level. Weight in a distant band can pull a mark far out, and the centre too.", "Densities of states are of both spins, and are converged to about 5%, except beside narrow peaks and in dips. Those at the Fermi level are averaged over about 0.1 eV, so beside a steep edge they take in its tail.", "The rest of the states lies in shells that aren't named, such as most elements' outer s, or in no orbital, as between the atoms. Most metals' empty p shells aren't projected on, so their neighbours' counts and shares take in part of that weight.", "The empty d shell of Ca is projected on for the shares, and not for the counts.", "The d shell of Ca is wide enough to take in part of the neighbours' states, so its weight at the Fermi level can be too high.", "These states are calculated without spin–orbit coupling, which would split Sn 5p."], "structure": {"cell": {"a": 9.996, "c": 3.316}, "sites": [["Ca", "3f", 0.4053, 0, 0], ["Rh", "3g", 0.1621, 0, 0.5], ["Rh", "6k", 0.1875, 0.706, 0.5], ["Sn", "3f", 0.7613, 0, 0], ["Si", "2c", "1/3", "2/3", 0]], "relaxed_in": "r²SCAN", "starting_structure": "a guess, made by putting other elements into another crystal's structure, and relaxing or resizing it with learned potentials"}, "values": {"filled_shells": {"Rh 4d": {"electrons_per_atom": 8.6, "centre_eV": -2.37, "lower_mark_eV": -4.4, "upper_mark_eV": -0.9}, "Sn 5s": {"electrons_per_atom": 1.3, "centre_eV": -8.24, "lower_mark_eV": -9.7, "upper_mark_eV": -4.6}, "Sn 5p": {"electrons_per_atom": 2.7, "centre_eV": -3.55, "lower_mark_eV": -5.9, "upper_mark_eV": -0.9}, "Si 3p": {"electrons_per_atom": 2.7, "centre_eV": -4.15, "lower_mark_eV": -5.7, "upper_mark_eV": -1.2}}, "states_at_the_fermi_level_per_eV_per_atom": 0.36, "mean_states_per_eV_per_atom_in_ranges_from_the_fermi_level": {"−1.5 to 0 eV": 0.91, "−0.3 to 0 eV": 0.45, "0 to 0.3 eV": 0.33, "0 to 1.5 eV": 0.35}, "shares_at_the_fermi_level_percent": {"Rh 4d": 67, "Sn 5p": 12, "Ca 3d": 6, "Si 3p": 4, "Sn 5s": 1, "the rest": 11}, "states_at_the_fermi_level_per_eV_per_atom_of_its_element": {"Ca 3d": 0.12, "Rh 4d": 0.46, "Sn 5s": 0.015, "Sn 5p": 0.24, "Si 3p": 0.12}}, "ground_state": {"method": "r²SCAN", "program": "our DFT code", "energy_above_hull_meV_per_atom": 0, "magnetic_order": "none"}, "notes_on_the_results": {"notes": ["Within 1.5 eV of the Fermi level the density of states, per eV and atom and averaged over about 0.1 eV, is highest (1.61) at the lower end of that range. Within 1.5 eV of the Fermi level it is lowest (0.20) at +0.55 eV."]}, "run_times": {"this_property": ["Our DFT code, r²SCAN single point with density of states, 2 runs (17 atoms, 176 k-points, 1,280-point k-mesh for the density of states): 64 to 66 s each on 16 vCPUs (AMD EPYC).", "Of these, the runs added for the analysis of the shells (methods run: r²SCAN) used 18 vCPU-minutes.", "Of these, the runs added for the analysis of the Fermi level (methods run: r²SCAN) used 17 vCPU-minutes.", "A calculation may also rest on runs that weren't added for it."]}}